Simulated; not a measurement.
{"reaction": "Ni(CH2CHCH2)Cp + AlH3 → NiH(CH2CHCH2) + AlH2Cp", "what": "Exchange of ligands in the gas: Cp on Ni changes places with H on the Al of AlH3.", "abbreviations": {"Cp": "cyclopentadienyl, C5H5", "CH2CHCH2": "allyl"}, "about": "One reaction of two uncharged molecules in the gas. The first is a precursor for atomic layer or chemical vapour deposition, a fragment of one or the product of its earlier exchanges, and the other a co-reactant, etchant, by-product or radical that it may meet. Such reactions run where doses overlap, and are only analogues of those on a surface. The reaction was listed by rule, so the same pair may react faster in another way, and its molecules may never have been made. Each is taken as a monomer, though some, such as BH3 and many of Al's, dimerise. Formulas show which atoms are joined, and no multiple bonds.", "method": {"program": "PySCF 2.15.1, in Gaussian basis sets with density fitting. Elements beyond Kr have scalar-relativistic core potentials, and lighter ones no relativity.", "search": "The learned potential OrbMol-v2 searched each molecule's shapes, conformers and spins. It sought the path from random guesses with the bonds half made, and by drawing the free molecules together, and followed each saddle down on both sides. Isomers of one complex are taken to interconvert freely.", "structures": "The lowest few forms of each molecule and the lowest path's saddles were relaxed in ωB97X-D3(BJ), in def2-TZVP with def2-SVP on C and H. So were that path's intermediates, and the reactants' complex and the deepest one where the potential binds them by over 34 kJ/mol, in one whole spin. That functional also gave the harmonic vibrations (by finite differences), the dipoles, the Mayer bond orders and the Hirshfeld charges, whose free atoms are spherical, spin-restricted Hartree–Fock ones.", "energies": "Single points on those structures in def2-TZVPD, with no counterpoise correction. ωB97M-V is the main method, and each molecule has the spin that is lowest in it. Open shells are unrestricted, and so is a singlet saddle, pair's complex or molecule with a partly filled d shell, where ωB97X-D3(BJ) finds that lower. Those states were tested for stability only in that functional, from which the others start. The d⁰ molecules of Cr, Ru and Os were tested too, unless a doubt says otherwise, but are taken as open shells only where all four functionals prefer that by 8 kJ/mol or more, since exact exchange favours it. Other singlet molecules are restricted and untested. r²SCAN has no exact exchange, and usually puts barriers too low. Spin–orbit coupling is left out, but for the levels of free O, OH and halogen atoms, which are from separate first-order PBE0 runs in our DFT code.", "CCSD(T)": "On restricted Hartree–Fock orbitals with a frozen core, in def2-TZVPP, plus MP2's change on going to def2-QZVPP. It isn't extrapolated to a complete basis. Transition metals' outer s and p shells, and the d shells of Ga to Br and In to I, are correlated in these valence bases with no counterpoise correction, which overbinds their saddles and complexes (by up to 26 kJ/mol, or 39%, in a few tests in MP2).", "thermal_terms": "Ideal gases at 1 bar, of rigid rotors with unscaled harmonic vibrations, each in one conformer. The entropy of modes under about 100 cm⁻¹ is damped by Grimme's formula. All the methods share these terms.", "rates": "Transition-state theory from the free reactants over each saddle, with Eckart's tunnelling. That is in series with their meeting, as hard spheres 5 Å across, and with the products' parting, by detailed balance with such a meeting (or for a single product, with its falling apart at kT/h). They're forward rates, in the limit of high pressure, with any complex in a steady state. An error of 10 kJ/mol changes one eightfold at 300 °C. The shared entropies' error can be tenfold too, and isn't in the spread."}, "known_errors": ["Against measurements on small molecules, ωB97M-V missed three of our five marks. Its reaction enthalpies are off by 7 kJ/mol on average (8%) in 27 cases with no transition metal, which passed, and by 20 (24%) in 14 with one, which missed. Its 16 rates of abstraction are off threefold on average, which passed. Its 12 other rates are off twentyfold, and their changes between like cases by 106%, which missed. The worst are its only two of transition metals: Ti(NMe2)4 with NH3 is ten million times too slow, for no known reason, and Fe(CO)4 with H2, which changes spin, 20,000 times too fast. Its 20 activation energies are off by 7 kJ/mol (42%), which missed. In that order CCSD(T), which lacks that Ti case, is off by 6%, 16%, elevenfold, eightfold and 21%. Four more cases have no calculated rate. Nearly all the rates are of silanes and germanes, and none is of Mo, W, Ru, Rh or Ir, nor of an exchange between centres, a silylation, an addition to an oxo or a transfer of O.", "In 47 random cases with a rate, most of them small, a separate search from other random starts gave one over ten times higher in 1 (2%), by 300,000 times, and over ten times lower in 2.", "DFT refines only the potential's lowest saddle for a stage, unless that fails. "], "molecules": {"Ni(CH2CHCH2)Cp": {"spin": "singlet", "reacting_bonds": ["Ni–C 2.08 Å, order 0.43; summed over that group's 5 donor atoms, 1.74"], "charges_e": ["Ni +0.10"], "dipole_D": 0.98, "symmetry_number": 1}, "AlH3": {"spin": "singlet", "reacting_bonds": ["Al–H 1.59 Å, order 0.95"], "charges_e": ["Al +0.49"], "dipole_D": 0.0, "symmetry_number": 6}, "NiH(CH2CHCH2)": {"spin": "singlet", "other_spins_over_it_kJ_mol": {"triplet": {"ωB97M-V": 28.4, "PW6B95-D3(BJ)": 27.1, "PBE0-D3(BJ)": 21.4, "r²SCAN-D4": 45.0}}, "reacting_bonds": ["Ni–H 1.49 Å, order 0.83"], "charges_e": ["Ni +0.13"], "dipole_D": 2.23, "symmetry_number": 1}, "AlH2Cp": {"spin": "singlet", "reacting_bonds": ["Al–C 2.23 Å, order 0.35; summed over that group's 5 donor atoms, 1.88"], "charges_e": ["Al +0.40"], "dipole_D": 1.88, "symmetry_number": 1}}, "reaction_enthalpy_at_298_K_kJ_mol": {"ωB97M-V": 110.5, "PW6B95-D3(BJ)": 108.7, "PBE0-D3(BJ)": 109.0, "r²SCAN-D4": 128.6, "CCSD(T)": 162.5, "range": "53.8 kJ/mol, 43% of their mean size", "signs": "agree"}, "of_which_zero_point_kJ_mol": 3.0, "reaction_entropy_at_298_K_J_mol_K": 41.1, "ωB97M-V_reaction_free_energy_at_1_bar_kJ_mol": {"100 °C": 95.0, "200 °C": 90.7, "300 °C": 86.4, "400 °C": 82.1}, "paths": [{"whole_spin": "singlet", "tries": 96, "path": "The lowest found. A lower one may exist.", "stages": [{"saddle_between": "the reactants' complex and an intermediate with both the old and the new bonds, by descents in DFT", "imaginary_mode_cm-1": "226i", "enthalpy_over_the_free_reactants_at_298_K_kJ_mol": {"ωB97M-V": -7.8, "PW6B95-D3(BJ)": -14.6, "PBE0-D3(BJ)": -16.7, "r²SCAN-D4": -19.7, "range": "11.9 kJ/mol, 81% of their mean size", "signs": "agree"}, "of_which_zero_point_kJ_mol": 6.6, "entropy_at_298_K_J_mol_K": -156.4, "parting": ["Ni–C 2.14 Å, order 0.33; summed over that group's 5 donor atoms, 1.48", "Al–H 1.60 Å, order 0.77"], "forming": ["Ni–H 2.13 Å, order 0.17", "Al–C 2.20 Å, order 0.46; summed over that group's 5 donor atoms, 0.52"], "other_bonds_between_the_two": ["Ni–Al 2.80 Å, order 0.16"], "charge_on_the_first_reactants_atoms_e": 0.26, "structure_Å": "Ni 0.00 0.00 0.00; C -1.60 -1.24 -0.02; H -1.42 -1.88 0.85; H -1.85 -1.76 -0.95; C -1.98 0.10 0.15; H -2.44 0.65 -0.68; C -1.39 0.82 1.22; H -1.21 0.33 2.17; H -1.49 1.91 1.24; C 1.59 -0.65 -1.42; H 1.75 -1.67 -1.75; C 0.69 0.27 -2.00; H 0.00 0.06 -2.82; C 0.80 1.51 -1.29; H 0.20 2.40 -1.47; C 1.76 1.34 -0.27; H 2.07 2.10 0.43; C 2.35 0.02 -0.39; H 3.41 -0.18 -0.20; Al 2.11 -1.07 1.51; H 0.52 -1.10 1.74; H 2.90 -0.10 2.51; H 2.74 -2.48 1.12"}, {"no_barrier": "On the potential the free products can fall together into an intermediate with both the old and the new bonds with no barrier. ωB97X-D3(BJ) single points at 15 places on that approach, from +6 to -216 kJ/mol over those molecules in their lowest spins, show none over 4 kJ/mol, though one between two of them wouldn't show, and that functional and basis tend to bind more than ωB97M-V does."}], "lowest_complexes_found": [{"what": "the products' complex", "enthalpy_over_the_free_reactants_at_298_K_kJ_mol": {"ωB97M-V": -111.3, "PW6B95-D3(BJ)": -113.7, "PBE0-D3(BJ)": -123.4, "r²SCAN-D4": -114.5, "range": "12.1 kJ/mol, 10% of their mean size", "signs": "agree"}, "entropy_at_298_K_J_mol_K": -139.1, "parting": ["Ni–C 3.57 Å, order 0.00", "Al–H 1.80 Å, order 0.43"], "forming": ["Ni–H 1.54 Å, order 0.48", "Al–C 2.08 Å, order 0.57; summed over that group's 5 donor atoms, 1.60"], "other_bonds_between_the_two": ["Ni–Al 2.36 Å, order 0.47", "Ni–H 1.54 Å, order 0.48"], "charge_on_the_first_reactants_atoms_e": -0.03}, {"what": "an intermediate with both the old and the new bonds", "enthalpy_over_the_free_reactants_at_298_K_kJ_mol": {"ωB97M-V": -80.2, "PW6B95-D3(BJ)": -81.9, "PBE0-D3(BJ)": -92.2, "r²SCAN-D4": -89.1, "range": "12.0 kJ/mol, 14% of their mean size", "signs": "agree"}, "entropy_at_298_K_J_mol_K": -150.9, "parting": ["Ni–C 2.17 Å, order 0.39; summed over that group's 5 donor atoms, 0.80", "Al–H 1.73 Å, order 0.48"], "forming": ["Ni–H 1.55 Å, order 0.50", "Al–C 2.11 Å, order 0.58; summed over that group's 5 donor atoms, 0.82"], "other_bonds_between_the_two": ["Ni–Al 2.53 Å, order 0.28"], "charge_on_the_first_reactants_atoms_e": 0.13}, {"what": "the reactants' complex", "enthalpy_over_the_free_reactants_at_298_K_kJ_mol": {"ωB97M-V": -43.3, "PW6B95-D3(BJ)": -49.3, "PBE0-D3(BJ)": -45.5, "r²SCAN-D4": -47.1, "range": "6.0 kJ/mol, 13% of their mean size", "signs": "agree"}, "entropy_at_298_K_J_mol_K": -154.1, "parting": ["Ni–C 2.09 Å, order 0.41; summed over that group's 5 donor atoms, 1.84", "Al–H 1.60 Å, order 0.93"], "forming": ["Ni–H 3.19 Å, order 0.00", "Al–C 2.77 Å, order 0.14; summed over that group's 5 donor atoms, 0.30"], "other_bonds_between_the_two": ["Ni–Al 2.79 Å, order 0.16"], "charge_on_the_first_reactants_atoms_e": 0.26}]}], "rates": {"°C": [100, 200, 300, 400], "log10_rate_constant_cm3_per_molecule_and_s": {"ωB97M-V": [-22.8, -19.5, -17.3, -15.7], "PW6B95-D3(BJ)": [-22.6, -19.3, -17.1, -15.6], "PBE0-D3(BJ)": [-22.6, -19.3, -17.1, -15.6], "r²SCAN-D4": [-25.3, -21.5, -18.9, -17.1], "range": [2.7, 2.2, 1.8, 1.5]}, "ωB97M-V_log10_chance_per_collision": [-13.4, -10.2, -8.0, -6.5], "ωB97M-V_limited_at_300_°C_by": "the products' parting, so this is only a ceiling, and the need to line up can make the real rate far lower", "ωB97M-V_tunnelling_factor_at_the_highest_saddle": [1.0, 1.0, 1.0, 1.0]}, "doubts": ["Some of these results are doubtful; see the notes after them."], "notes_on_the_results": {"doubts": ["CCSD(T) is unsure for Ni(CH2CHCH2)Cp, whose T1 diagnostic is 0.048.", "CCSD(T) is unsure for NiH(CH2CHCH2), whose T1 diagnostic is 0.063.", "Its highest saddle lies below the free reactants in electronic energy, where transition-state theory overstates the rate. No barrier was sought on the way into the complex before it."]}, "run_times": ["search over shapes, conformers and spins, with the learned potential OrbMol-v2, 4 runs (4 to 19 atoms): 13 to 191 s each on 4 vCPUs (AMD EPYC, Intel Xeon).", "ωB97X-D3(BJ) relaxations and vibrations, and single points in four functionals, in PySCF, 2 runs (10 to 19 atoms): 413 to 1,217 s each on 8 vCPUs (AMD EPYC, Intel Xeon).", "ωB97X-D3(BJ) relaxations and vibrations, and single points in four functionals, in PySCF, 2 runs (4 to 13 atoms): 15 to 369 s each on 4 vCPUs (AMD EPYC, Intel Xeon).", "search for a reaction's path, with the learned potential OrbMol-v2 (23 atoms): 578 s on 16 vCPUs (Intel Xeon).", "ωB97X-D3(BJ) saddle search and vibrations, and single points in four functionals, in PySCF (23 atoms): 3,571 s on 8 vCPUs (AMD EPYC).", "ωB97X-D3(BJ) single points along a path, in PySCF (23 atoms): 665 s on 8 vCPUs (AMD EPYC).", "ωB97X-D3(BJ) relaxation of a complex, its vibrations, and single points in four functionals, in PySCF, 3 runs (23 atoms): 2,056 to 2,743 s each on 8 vCPUs (AMD EPYC).", "CCSD(T) in a triple-zeta basis, and MP2 in that and a quadruple-zeta one, in PySCF (19 atoms): 6,221 s on 32 vCPUs (AMD EPYC).", "CCSD(T) in a triple-zeta basis, and MP2 in that and a quadruple-zeta one, in PySCF (4 atoms): 7 s on 4 vCPUs (AMD EPYC).", "CCSD(T) in a triple-zeta basis, and MP2 in that and a quadruple-zeta one, in PySCF, 2 runs (10 to 13 atoms): 546 to 626 s each on 8 vCPUs (AMD EPYC, Intel Xeon)."]}